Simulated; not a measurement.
{"reaction": "WF6 + SiF2 → W(SiF3)F5", "what": "Insertion in the gas: SiF2 inserts into the W–F bond.", "about": "One reaction of two uncharged molecules in the gas. The first is a precursor for atomic layer or chemical vapour deposition, a fragment of one or the product of its earlier exchanges, and the other a co-reactant, etchant, by-product or radical that it may meet. Such reactions run where doses overlap, and are only analogues of those on a surface. The reaction was listed by rule, so the same pair may react faster in another way, and its molecules may never have been made. Each is taken as a monomer, though some, such as BH3 and many of Al's, dimerise. Formulas show which atoms are joined, and no multiple bonds.", "method": {"program": "PySCF 2.15.1, in Gaussian basis sets with density fitting. Elements beyond Kr have scalar-relativistic core potentials, and lighter ones no relativity.", "search": "The learned potential OrbMol-v2 searched each molecule's shapes, conformers and spins. It sought the path from random guesses with the bonds half made, and by drawing the free molecules together, and followed each saddle down on both sides. Isomers of one complex are taken to interconvert freely.", "structures": "The lowest few forms of each molecule and the lowest path's saddles were relaxed in ωB97X-D3(BJ), in def2-TZVP with def2-SVP on C and H. So were that path's intermediates, and the reactants' complex and the deepest one where the potential binds them by over 34 kJ/mol, in one whole spin. That functional also gave the harmonic vibrations (by finite differences), the dipoles, the Mayer bond orders and the Hirshfeld charges, whose free atoms are spherical, spin-restricted Hartree–Fock ones. A structure that is marked as repeated is ωB97X-V's instead, as are its vibrations.", "energies": "Single points on those structures in def2-TZVPD, with no counterpoise correction. ωB97M-V is the main method, and each molecule has the spin that is lowest in it. Open shells are unrestricted, and so is a singlet saddle, pair's complex or molecule with a partly filled d shell, where ωB97X-D3(BJ) finds that lower. Those states were tested for stability only in that functional, from which the others start. The d⁰ molecules of Cr, Ru and Os were tested too, unless a doubt says otherwise, but are taken as open shells only where all four functionals prefer that by 8 kJ/mol or more, since exact exchange favours it. Other singlet molecules are restricted and untested. r²SCAN has no exact exchange, and usually puts barriers too low. Spin–orbit coupling is left out, but for the levels of free O, OH and halogen atoms, which are from separate first-order PBE0 runs in our DFT code.", "CCSD(T)": "On restricted Hartree–Fock orbitals with a frozen core, in def2-TZVPP, plus MP2's change on going to def2-QZVPP. It isn't extrapolated to a complete basis. Transition metals' outer s and p shells, and the d shells of Ga to Br and In to I, are correlated in these valence bases with no counterpoise correction, which overbinds their saddles and complexes (by up to 26 kJ/mol, or 39%, in a few tests in MP2).", "thermal_terms": "Ideal gases at 1 bar, of rigid rotors with unscaled harmonic vibrations, each in one conformer. The entropy of modes under about 100 cm⁻¹ is damped by Grimme's formula. All the methods share these terms.", "rates": "Transition-state theory from the free reactants over each saddle, with Eckart's tunnelling. That is in series with their meeting, as hard spheres 5 Å across, and with the products' parting, by detailed balance with such a meeting (or for a single product, with its falling apart at kT/h). They're forward rates, in the limit of high pressure, with any complex in a steady state. An error of 10 kJ/mol changes one eightfold at 300 °C. The shared entropies' error can be tenfold too, and isn't in the spread."}, "known_errors": ["Against measurements on small molecules, ωB97M-V missed three of our five marks. Its reaction enthalpies are off by 7 kJ/mol on average (8%) in 27 cases with no transition metal, which passed, and by 20 (24%) in 14 with one, which missed. Its 16 rates of abstraction are off threefold on average, which passed. Its 12 other rates are off twentyfold, and their changes between like cases by 106%, which missed. The worst are its only two of transition metals: Ti(NMe2)4 with NH3 is ten million times too slow, for no known reason, and Fe(CO)4 with H2, which changes spin, 20,000 times too fast. Its 20 activation energies are off by 7 kJ/mol (42%), which missed. In that order CCSD(T), which lacks that Ti case, is off by 6%, 16%, elevenfold, eightfold and 21%. Four more cases have no calculated rate. Nearly all the rates are of silanes and germanes, and none is of Mo, W, Ru, Rh or Ir, nor of an exchange between centres, a silylation, an addition to an oxo or a transfer of O.", "In 47 random cases with a rate, most of them small, a separate search from other random starts gave one over ten times higher in 1 (2%), by 300,000 times, and over ten times lower in 2.", "DFT refines only the potential's lowest saddle for a stage, unless that fails. "], "molecules": {"WF6": {"spin": "singlet", "reacting_bonds": ["W–F 1.84 Å, order 1.09"], "charges_e": ["W +0.99"], "dipole_D": 0.0, "symmetry_number": 24}, "SiF2": {"spin": "singlet", "dipole_D": 1.09, "symmetry_number": 2}, "W(SiF3)F5": {"spin": "singlet", "reacting_bonds": ["W–Si 2.56 Å, order 0.90", "Si–F 1.58 Å, order 1.19"], "charges_e": ["W +0.85", "Si +0.47"], "dipole_D": 1.45, "symmetry_number": 1}}, "the_parted_bond_in_the_product": "W–F 3.46 Å, order 0.02", "reaction_enthalpy_at_298_K_kJ_mol": {"ωB97M-V": -93.8, "PW6B95-D3(BJ)": -103.1, "PBE0-D3(BJ)": -111.3, "r²SCAN-D4": -111.4, "CCSD(T)": -109.3, "range": "17.6 kJ/mol, 17% of their mean size", "signs": "agree"}, "of_which_zero_point_kJ_mol": 7.1, "reaction_entropy_at_298_K_J_mol_K": -138.0, "ωB97M-V_reaction_free_energy_at_1_bar_kJ_mol": {"100 °C": -41.3, "200 °C": -25.9, "300 °C": -10.6, "400 °C": 4.7}, "paths": [{"whole_spin": "singlet", "tries": 192, "path": "The lowest found. A lower one may exist.", "stages": [{"repeated": "So it was repeated in ωB97X-V, which gave any structure and vibrations here.", "saddle_between": "the reactants' complex and the product, by descents in DFT", "imaginary_mode_cm-1": "192i", "enthalpy_over_the_free_reactants_at_298_K_kJ_mol": {"ωB97M-V": 57.1, "PW6B95-D3(BJ)": 47.8, "PBE0-D3(BJ)": 46.9, "r²SCAN-D4": 40.0, "CCSD(T)": 57.6, "range": "17.6 kJ/mol, 35% of their mean size", "signs": "agree"}, "of_which_zero_point_kJ_mol": 3.1, "entropy_at_298_K_J_mol_K": -144.1, "parting": ["W–F 1.94 Å, order 0.76"], "forming": ["W–Si 3.12 Å, order 0.34", "Si–F 2.23 Å, order 0.21"], "charge_on_the_first_reactants_atoms_e": 0.03, "structure_Å": "W 0.00 0.00 0.00; F 1.65 -0.71 0.39; F -0.21 1.86 -0.50; F -0.06 0.64 1.71; F -1.81 0.09 -0.27; F 0.40 -0.24 -1.77; F -0.51 -1.72 0.37; F 1.64 3.66 0.60; Si 1.94 2.42 -0.35; F 1.95 3.09 -1.80"}]}], "rates": {"°C": [100, 200, 300, 400], "log10_rate_constant_cm3_per_molecule_and_s": {"ωB97M-V": [-22.1, -20.3, -19.2, -18.4], "PW6B95-D3(BJ)": [-20.8, -19.3, -18.3, -17.6], "PBE0-D3(BJ)": [-20.6, -19.2, -18.2, -17.6], "r²SCAN-D4": [-19.7, -18.4, -17.6, -17.0], "CCSD(T)": [-22.1, -20.4, -19.2, -18.4], "range": [2.4, 2.0, 1.6, 1.4]}, "ωB97M-V_log10_chance_per_collision": [-12.5, -10.9, -9.7, -9.0], "ωB97M-V_limited_at_300_°C_by": "a saddle", "ωB97M-V_tunnelling_factor_at_the_highest_saddle": [1.0, 1.0, 1.0, 1.0]}, "doubts": ["A single product has to lose its energy in collisions, so at a reactor's low pressure the rate can be far lower, or the product may fall apart in another way."], "run_times": ["search over shapes, conformers and spins, with the learned potential OrbMol-v2, 3 runs (3 to 10 atoms): 10 to 36 s each on 4 vCPUs (AMD EPYC, Intel Xeon).", "ωB97X-D3(BJ) relaxations and vibrations, and single points in four functionals, in PySCF (7 atoms): 278 s on 8 vCPUs (AMD EPYC).", "ωB97X-D3(BJ) relaxations and vibrations, and single points in four functionals, in PySCF (3 atoms): 40 s on 4 vCPUs (AMD EPYC).", "ωB97X-D3(BJ) relaxations and vibrations, and single points in four functionals, in PySCF (10 atoms): 550 s on 16 vCPUs (AMD EPYC).", "search for a reaction's path, with the learned potential OrbMol-v2, 2 runs (10 atoms): 237 to 295 s each on 16 vCPUs (AMD EPYC).", "ωB97X-D3(BJ) saddle search and vibrations, and single points in four functionals, in PySCF (10 atoms): 3,487 s on 16 vCPUs (Intel Xeon).", "ωB97X-V saddle search and vibrations, and single points in four functionals, in PySCF (10 atoms): 3,134 s on 32 vCPUs (Intel Xeon).", "CCSD(T) in a triple-zeta basis, and MP2 in that and a quadruple-zeta one, in PySCF, 2 runs (10 atoms): 2,814 to 3,052 s each on 32 vCPUs (AMD EPYC).", "CCSD(T) in a triple-zeta basis, and MP2 in that and a quadruple-zeta one, in PySCF (7 atoms): 630 s on 16 vCPUs (AMD EPYC).", "CCSD(T) in a triple-zeta basis, and MP2 in that and a quadruple-zeta one, in PySCF (3 atoms): 43 s on 4 vCPUs (AMD EPYC)."]}